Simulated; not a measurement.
{"formula": "ScNiAlN", "space_group": "P4/nmm", "property": "plasma frequency and Fermi velocity", "method": {"name": "r²SCAN", "program": "The DFT code and BoltzTraP2 26.3.1", "known_error": "In our tests on 28 metals, its plasma frequencies missed the measured ones by 13% in the median and were mostly too high, most of all in the magnets Fe and FeSn, at 1.7 and 2.6 times the measured."}, "notes": ["BoltzTraP2 interpolated the bands from 9051 irreducible k-points. The sums over the Fermi surface are at 300 K, without spin–orbit coupling. The plasma frequency is Drude's, unscreened. All electrons are taken to have one mean free path λ, which isn't calculated. Correlations that make electrons heavier are left out."], "caution": "The crystal's structure or ground state is in some doubt; see the notes after the results.", "values": {"plasma_frequency_eV": 4.21, "rms_fermi_velocity_1e5_m_per_s": 4.94, "resistivity_times_mean_free_path_1e-16_ohm_m2": 14.3, "lowest_plasma_frequency_eV": 3.48, "highest_plasma_frequency_eV": 4.53, "resistivity_times_mean_free_path_along_best_axis_1e-16_ohm_m2": 12.2, "resistivity_times_mean_free_path_along_worst_axis_1e-16_ohm_m2": 21.8}, "structure": {"origin_choice": 2, "cell": {"a": 3.351, "c": 9.131}, "sites": [["Sc", "2c", 0.25, 0.25, 0.3838], ["Ni", "2a", 0.75, 0.25, 0], ["Al", "2c", 0.25, 0.25, 0.8211], ["N", "2c", 0.25, 0.25, 0.6145]], "relaxed_in": "r²SCAN", "starting_structure": "a guess, made by putting other elements into a structure that a learned potential had relaxed, and scaling its cell"}, "ground_state": {"method": "r²SCAN", "program": "dft", "energy_above_hull_meV_per_atom": 380, "magnetic_order": "none"}, "notes_on_the_results": {"notes": ["The plasma frequency is 4.53 eV in the ab plane and 3.48 along c, with a root mean square of 4.21. On their own k-mesh, these sums have 0.36 states per eV and atom at the Fermi level.", "The resistivity times λ is 12.2 × 10⁻¹⁶ Ω m² in the ab plane and 21.8 along c, with a harmonic mean of 14.3.", "The remaining notes are on the crystal's structure and ground state.", "The crystal's relaxation moved far from the starting structure."]}, "run_times": {"this_property": ["r²SCAN single point with band energies, 2 runs (8 atoms, 432 k-points): 12 s (bands at 84 k-points) and 17 s (bands at 192 k-points) on 4 vCPUs (AMD EPYC).", "r²SCAN single point with band energies, 14 runs (8 atoms, 432 k-points): from 5 s (bands at 320 k-points) to 20 s (bands at 1,810 k-points) on 16 vCPUs (AMD EPYC), summing to 2.9 min.", "BoltzTraP2, band interpolation and Boltzmann transport, 4 runs (8 atoms, 6 bands): from 5 s (84 irreducible k-points) to 11 s (1,245 irreducible k-points) on 4 vCPUs (AMD EPYC), summing to 29 s.", "BoltzTraP2, band interpolation and Boltzmann transport, 2 runs (8 atoms, 6 bands): 53 s (3,318 irreducible k-points) and 7.2 min (9,051 irreducible k-points) on 32 vCPUs (AMD EPYC).", "Together these used 5.1 vCPU-hours."]}}